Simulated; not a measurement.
{"formula": "SrLa4Te5", "space_group": "C2/m", "property": "Bader charges", "method": {"name": "r²SCAN+rVV10, with Bader's analysis of the density", "program": "our DFT code", "known_error": "In our tests on over 100 crystals, our DFT code's and VASP's mean charges of an element differed by 0.01 e in the median, and by about 0.3 e at most, in perchlorates, where our DFT code's match a calculation with all the electrons."}, "notes": ["Sites are numbered by element in the order of the structure's list, and are given only where an element's atoms differ by 0.05 e or more.", "A Bader charge is not an oxidation state: in a salt it's usually smaller, and in an alloy it also counts how the atoms share the space.", "Our own script averages the atoms' charges, and gives any maximum of the density on a bond between two like atoms of a non-metal or metalloid to those atoms.", "Electrons between the atoms, as in an electride, count as an atom's unless the density has a maximum there.", "The values leave out spin–orbit coupling."], "values": {"mean_charges_e": {"Sr": 1.42, "La": 1.51, "Te": -1.49}, "charges_of_unlike_sites_e": {"Te1": -1.57, "Te2": -1.49, "Te3": -1.46}, "mean_basin_volumes_Å3": {"Sr": 19.9, "La": 25.0, "Te": 44.5}}, "structure": {"cell": {"a": 15.25, "b": 4.578, "c": 11.275, "beta": 119.58}, "sites": [["Sr", "2a", 0, 0, 0], ["La", "4i", 0.1974, 0, 0.791], ["La", "4i", 0.4022, 0, 0.5968], ["Te", "2c", 0, 0, 0.5], ["Te", "4i", 0.1977, 0, 0.3012], ["Te", "4i", 0.3963, 0, 0.098]], "relaxed_in": "r²SCAN+rVV10", "starting_structure": "a guess, made by putting other elements into a known structure and scaling its cell"}, "ground_state": {"method": "r²SCAN+rVV10", "program": "our DFT code", "energy_above_hull_meV_per_atom": 18, "magnetic_order": "none"}, "run_times": {"this_property": ["Our DFT code, r²SCAN+rVV10 single point with Bader charges (10 atoms, 288 k-points): 34 s on 16 vCPUs (Intel Xeon)."]}}